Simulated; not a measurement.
{"material": "Pnma YScO₃(110) on R-3m Sb₂Te₃(0001)", "family": "junctions of semiconductors and insulators", "design": {"substrate": "Sb2Te3", "film": "YScO3", "fit": 1}, "method": "One abrupt interface between two stoichiometric slabs in vacuum, at 0 K, with the film strained to the substrate. Indices are on the axes of each space group's standard setting. Each crystal was relaxed beforehand in r²SCAN+rVV10 in VASP. The learned potential PET-MAD ranked its faces and endings, and with D3 chose the arrangement, and but for magnetic metals and some other magnets set the film's thinning and inner displacements and each slab's far face, which DFT holds as they are. r²SCAN+rVV10 in our DFT code (PAW, 480 eV, dipole correction) relaxed up to 6 Å on each side of the interface, and the same atoms of each slab alone, for up to three pairs of endings. The values are those of the pair with the highest work of separation less the cost of its two cuts, which is the potential's less what the bare slabs gain in DFT. Band edges are those of the unstrained bulk crystals in HSE06, plus any spin–orbit shift, lined up by the atoms' potentials in each slab's middle, and followed to the interface along any field there. The spin–orbit shifts of Sb₂Te₃ are HSE06's own, on that build. They're how far the whole zone's edges move, against the mean potential, when the coupling is turned on. The spin–orbit shifts of YScO₃ are from r²SCAN in VASP.", "check_against_measurements": {"summary": "The valence offsets were compared with published measurements on 103 pairs, whatever face was measured, and the conduction offsets on 40, many of them derived from measured gaps. They were 0.91 and 0.93 eV off (root mean square). Half of the valence offsets were within 0.38 eV, but 19 missed by over 1 eV, and the worst by 3.9 eV. Sorted afterwards, those with a face that is said to be made neutral by a partly filled plane, or with a warning of a field, did no better than predicting no change, and those with a gap of over 6 eV were about 1.2 eV off. The work and the dipole are unchecked. About a fifth of the library was added after this comparison: most of its magnets, ordered alloys and semimetals, every crystal of over 24 atoms, and those with Pr, Nd or a noble gas.", "properties": {"valence offset": {"bar": "missed, with a mean error in a change of 0.92 eV, against a bar of 0.35 and 1.76 for predicting no change", "least_change_taken_as_resolved": "0.95 eV"}, "conduction offset": {"bar": "missed, with a mean error in a change of 0.70 eV, against a bar of 0.35 and 1.42 for predicting no change", "least_change_taken_as_resolved": "0.95 eV"}}}, "known_limit": "Our DFT code often warns that a k-mesh, which is shifted off Γ, lacks the crystal's symmetry. For 107 bulk crystals with that warning, the HSE06 gaps were within 0.1 eV of VASP's. Its effect on the slabs is untested.", "warnings": ["Nothing tests how far the two crystals would react in time, or whether this interface could be grown. Other faces, endings or oxygen contents can give very different values."], "caution": "Some of these results are doubtful; see the notes after them.", "substrate": {"formula": "Sb2Te3", "space_group": "R-3m", "lattice_lengths_A": [4.282, 4.282, 31.137], "face": "(0001)", "cells_in_the_ending": 1, "outer_planes_before_relaxing": "Te, Sb at 1.7 Å", "on_the_relaxed_bare_face": "each element's outermost atom lies at a depth of 0.0 Å for Te and 1.7 Å for Sb", "hse06_gap_eV": null, "r2scan_rvv10_gap_without_spin_orbit_coupling_eV": 0.32, "spin_orbit_coupling_included": true, "bare_ionisation_energy_eV": null, "bare_electron_affinity_eV": null}, "film": {"formula": "YScO3", "space_group": "Pnma", "lattice_lengths_A": [5.715, 7.888, 5.417], "face": "(110)", "cells_in_the_ending": 1, "outer_planes_before_relaxing": "Y, O₂ at 0.5 Å, O at 0.9 Å, Sc₂ at 1.5 Å (the cut goes through a plane of YO₃, and leaves it partly filled, with O₂)", "on_the_relaxed_bare_face": "each element's outermost atom lies at a depth of 0.0 Å for Y, 0.0 Å for O and 1.1 Å for Sc", "note": "The lattice lengths are the unstrained crystal's, and the bare levels the strained film's.", "hse06_gap_eV": 6.29, "r2scan_rvv10_gap_without_spin_orbit_coupling_eV": 5.03, "spin_orbit_coupling_included": true, "bare_ionisation_energy_eV": 6.22, "bare_electron_affinity_eV": -0.07}, "fit": "2 cells of YScO₃(110) on 7 of Sb₂Te₃(0001), with [1-11] along [41-50], in 111.2 Å² and 265 atoms; the film is strained by +4.6% and +0.7% in the plane and −1.6% along its normal", "values": {"valence_offset_eV": null, "conduction_offset_eV": null, "work_of_separation_J_per_m2": 0.35, "shortest_distance_across_A": 3.08, "interface_dipole_eV": -0.23, "alignment": null}, "standard_errors": {}, "definitions": {"valence_offset_eV": "The film's valence edge less the substrate's.", "conduction_offset_eV": "The film's conduction edge less the substrate's.", "work_of_separation_J_per_m2": "The energy to part the interface into two relaxed slabs, with the film still strained.", "shortest_distance_across_A": "The shortest distance between an atom of the substrate and one of the film.", "interface_dipole_eV": "How far joining raises the film's levels against the substrate's, from where a common vacuum level puts them."}, "search": ["the learned potential PET-MAD, with D3's dispersion, relaxed 64 placings of 2 pairs of endings, and has a work of separation of 0.47 J/m² for this one", "Sb₂Te₃ ends, before relaxing and in one cell of its face, in Te, Sb at 1.7 Å", "YScO₃ ends, before relaxing and in one cell of its face, in Y, O₂ at 0.5 Å, O at 0.9 Å, Sc₂ at 1.5 Å (the cut goes through a plane of YO₃, and leaves it partly filled, with O₂)"], "other_endings": null, "bonding": "shortest distance across 3.08 Å (Y–Te, the film's atom first); contacts within 1.17 times their covalent radii and 0.7 Å of both atoms' shortest: Y–Te 2.7 per nm² at 3.08–3.36 Å", "structure": {"cell_A": [[-2.141, 11.125, 0.0], [-8.564, -7.417, 0.0], [0.0, 0.0, 64.0]], "symbols": "Te Sb Te Sb Te Te Sb Te Sb Te Te Sb Te Sb Te Te Sb Te Sb Te Te Sb Te Sb Te Te Sb Te Sb Te Te Sb Te Sb Te Te Sb Te Sb Te Te Sb Te Sb Te Te Sb Te Sb Te Te Sb Te Sb Te Te Sb Te Sb Te Te Sb Te Sb Te Te Sb Te Sb Te Te Sb Te Sb Te Te Sb Te Sb Te Te Sb Te Sb Te Te Sb Te Sb Te Te Sb Te Sb Te Te Sb Te Sb Te Te Sb Te Sb Te Y O O O Sc Sc O Y O O O O Y O Sc Sc O Y O O O O Y O Sc Sc O Y O O O O Y O Sc Sc O Y O O O O Y O Sc Sc O Y O O O O Y O Sc Sc O Y O O O O Y O Sc Sc O Y O O O O Y O Sc Sc O O O Y Y O O O Sc Sc O Y O O O O Y O Sc Sc O Y O O O O Y O Sc Sc O Y O O O O Y O Sc Sc O Y O O O O Y O Sc Sc O Y O O O O Y O Sc Sc O Y O O O O Y O Sc Sc O Y O O O O Y O Sc Sc O O O Y", "substrate_atoms": 105, "positions_from_the_learned_potential_A": [[-6.42, -3.71, 7.77], [-4.28, -2.47, 9.46], [-6.42, -1.23, 11.44], [-4.28, -0.0, 13.4], [-4.28, -2.47, 15.1], [-6.42, -1.24, 18.13], [-6.42, -3.71, 19.83], [-4.28, -2.47, 21.81], [-6.42, -1.24, 23.78], [-4.28, -0.0, 25.48], [-4.28, -2.47, 28.51], [-6.42, -1.24, 30.21], [-6.39, -3.72, 32.19], [-4.31, -2.45, 34.26], [-6.47, -1.26, 35.93], [-8.56, 0.0, 7.77], [-6.42, 1.24, 9.46], [-8.56, 2.47, 11.44], [-6.42, 3.71, 13.4], [-6.42, 1.24, 15.1], [-8.56, 2.47, 18.13], [-8.56, 0.0, 19.83], [-6.42, 1.24, 21.81], [-8.56, 2.47, 23.78], [-6.42, 3.71, 25.48], [-6.42, 1.24, 28.51], [-8.56, 2.47, 30.21], [-8.59, 0.0, 32.2], [-6.41, 1.2, 34.2], [-8.57, 2.52, 35.96], [-4.28, 0.0, 7.77], [-2.14, 1.24, 9.46], [-4.28, 2.47, 11.44], [-2.14, 3.71, 13.4], [-2.14, 1.24, 15.1], [-4.28, 2.47, 18.13], [-4.28, 0.0, 19.83], [-2.14, 1.24, 21.81], [-4.28, 2.47, 23.78], [-2.14, 3.71, 25.48], [-2.14, 1.24, 28.51], [-4.28, 2.47, 30.21], [-4.29, 0.02, 32.25], [-2.1, 1.15, 34.13], [-4.24, 2.48, 35.75], [-6.42, 3.71, 7.77], [-4.28, 4.95, 9.46], [-6.42, 6.18, 11.44], [-4.28, 7.42, 13.4], [-4.28, 4.94, 15.1], [-6.42, 6.18, 18.13], [-6.42, 3.71, 19.83], [-4.28, 4.94, 21.81], [-6.42, 6.18, 23.78], [-4.28, 7.42, 25.48], [-4.28, 4.94, 28.51], [-6.42, 6.18, 30.21], [-6.48, 3.67, 32.17], [-4.42, 4.89, 34.02], [-6.37, 6.21, 35.9], [-10.7, 3.71, 7.77], [-8.56, 4.95, 9.46], [-8.56, -4.94, 11.44], [-6.42, -3.71, 13.4], [-8.56, 4.94, 15.1], [-8.56, -4.94, 18.13], [-10.71, 3.71, 19.83], [-8.56, 4.94, 21.81], [-8.56, -4.94, 23.78], [-6.42, -3.71, 25.48], [-8.56, 4.94, 28.51], [-8.56, -4.94, 30.21], [-8.54, -7.37, 32.21], [-8.58, 4.96, 34.32], [-8.53, -4.92, 35.94], [-2.14, 3.71, 7.77], [-8.56, -2.47, 9.46], [-2.14, 6.18, 11.44], [-8.56, -0.0, 13.4], [-8.56, -2.47, 15.1], [-2.14, 6.18, 18.13], [-2.14, 3.71, 19.83], [-8.56, -2.47, 21.81], [-2.14, 6.18, 23.78], [-8.56, -0.0, 25.48], [-8.56, -2.47, 28.51], [-2.14, 6.18, 30.21], [-2.15, 3.7, 32.17], [-8.44, -2.53, 34.11], [-2.21, 6.14, 35.53], [-4.28, 7.42, 7.77], [-2.14, 8.66, 9.46], [-2.14, -1.23, 11.44], [-0.0, -0.0, 13.4], [-2.14, 8.65, 15.1], [-2.14, -1.24, 18.13], [-4.28, 7.42, 19.83], [-2.14, 8.65, 21.81], [-2.14, -1.24, 23.78], [-0.0, -0.0, 25.48], [-2.14, 8.65, 28.51], [-2.14, -1.24, 30.21], [-4.27, 7.47, 32.23], [-2.21, 8.65, 34.08], [-2.18, -1.21, 35.94], [-8.96, 1.72, 56.23], [-6.72, 6.21, 56.22], [-3.23, 6.96, 56.1], [-2.77, 4.25, 55.78], [-1.74, 5.86, 55.13], [-4.89, -3.32, 55.13], [-9.64, 0.53, 54.58], [-7.68, 4.76, 54.46], [-8.53, -2.23, 54.39], [-0.82, 2.17, 54.09], [-6.22, -4.21, 54.01], [-9.71, 3.62, 53.98], [-2.89, 3.1, 53.9], [-2.88, 5.84, 53.49], [-9.16, 1.78, 52.87], [-8.14, -3.84, 53.13], [-6.86, 5.18, 52.4], [-4.89, -3.27, 52.09], [-8.53, -0.04, 52.08], [-1.29, 4.0, 51.9], [-6.98, -2.49, 51.82], [-7.72, -5.34, 51.61], [-1.8, 6.18, 51.58], [-8.74, 2.97, 51.27], [-8.12, 4.9, 50.73], [-7.05, -0.66, 50.73], [-5.38, -4.26, 50.17], [-7.96, -3.81, 49.85], [-2.11, 7.72, 49.86], [-2.89, 4.86, 49.63], [-8.51, -1.62, 49.55], [-1.29, 2.46, 49.33], [-4.97, 5.72, 49.33], [-9.35, 4.65, 49.03], [-4.94, -3.09, 48.46], [-1.73, 6.18, 48.46], [-6.95, -3.42, 47.89], [-7.05, -0.78, 47.58], [-6.45, 6.19, 47.59], [-3.52, 6.57, 47.36], [-9.13, 0.09, 47.29], [-1.35, 4.64, 47.05], [-8.35, 5.05, 47.06], [-8.78, -5.62, 46.74], [-8.19, -3.67, 46.18], [-9.26, 1.89, 46.18], [-7.59, -1.71, 45.62], [-1.6, 6.16, 45.3], [-6.46, -4.56, 45.31], [-9.38, 3.71, 45.08], [-6.44, 4.64, 45.0], [-3.5, 5.01, 44.78], [-0.76, 0.86, 44.78], [-0.86, 3.5, 44.47], [-7.15, -0.54, 43.9], [-8.22, 5.03, 43.9], [-9.16, -0.88, 43.37], [-9.26, 1.83, 43.04], [-6.54, -2.38, 43.04], [-7.89, -5.78, 42.84], [-7.08, 6.36, 42.77], [-7.82, 3.48, 42.57], [-8.37, -3.6, 42.52], [-2.39, 4.37, 42.25], [-1.83, 6.29, 41.77], [-5.12, -3.01, 41.5], [-9.75, 0.79, 41.13], [-8.2, 4.89, 40.76], [-8.69, -1.93, 40.59], [-0.92, 2.63, 40.64], [-6.71, -4.04, 40.59], [-10.0, 3.78, 40.26], [-2.98, 3.62, 40.18], [-3.19, 5.99, 40.1], [-9.57, 1.95, 39.46], [-8.44, -3.63, 39.46], [-7.08, 4.89, 38.9], [-8.66, 0.31, 38.55], [-1.49, 4.29, 38.49], [-1.81, 6.49, 38.51], [-4.68, 5.43, 56.23], [-2.44, 9.92, 56.22], [-7.51, 3.25, 56.1], [-7.06, 0.54, 55.78], [-6.03, 2.15, 55.13], [-0.61, 0.39, 55.13], [-5.36, 4.24, 54.58], [-3.4, 8.46, 54.46], [-4.25, 1.48, 54.39], [-5.11, -1.54, 54.09], [-1.94, -0.5, 54.01], [-5.43, 7.33, 53.98], [-7.17, -0.61, 53.9], [-7.17, 2.13, 53.49], [-4.88, 5.49, 52.87], [-3.86, -0.13, 53.13], [-2.58, 8.89, 52.4], [-0.61, 0.44, 52.09], [-4.24, 3.67, 52.08], [-5.58, 0.29, 51.9], [-2.7, 1.22, 51.82], [-3.43, -1.63, 51.61], [-6.08, 2.47, 51.58], [-4.45, 6.68, 51.27], [-3.83, 8.61, 50.73], [-2.77, 3.05, 50.73], [-1.1, -0.56, 50.17], [-3.67, -0.1, 49.85], [-6.39, 4.02, 49.86], [-7.17, 1.15, 49.63], [-4.23, 2.09, 49.55], [-5.58, -1.25, 49.33], [-9.26, 2.01, 49.33], [-5.07, 8.36, 49.03], [-0.66, 0.62, 48.46], [-6.01, 2.47, 48.46], [-2.67, 0.29, 47.89], [-2.77, 2.93, 47.58], [-2.17, 9.9, 47.59], [-7.8, 2.86, 47.36], [-4.85, 3.79, 47.29], [-5.63, 0.93, 47.05], [-4.07, 8.75, 47.06], [-4.5, -1.92, 46.74], [-3.9, 0.04, 46.18], [-4.98, 5.6, 46.18], [-3.31, 2.0, 45.62], [-5.88, 2.45, 45.3], [-2.18, -0.85, 45.31], [-5.1, 7.42, 45.08], [-2.16, 8.35, 45.0], [-7.79, 1.3, 44.78], [-5.04, -2.85, 44.78], [-5.14, -0.21, 44.47], [-2.87, 3.17, 43.9], [-3.94, 8.73, 43.9], [-4.88, 2.85, 43.38], [-5.0, 5.54, 43.06], [-2.24, 1.32, 43.05], [-3.62, -2.08, 42.84], [-2.78, 10.06, 42.76], [-3.54, 7.19, 42.57], [-4.08, 0.11, 42.54], [-6.71, 0.69, 42.25], [-6.1, 2.59, 41.73], [-0.83, 0.68, 41.5], [-5.5, 4.53, 41.17], [-3.9, 8.58, 40.73], [-4.32, 1.74, 40.74], [-5.19, -1.06, 40.64], [-2.39, -0.37, 40.56], [-5.72, 7.5, 40.26], [-7.23, -0.06, 40.18], [-7.43, 2.32, 40.06], [-5.32, 5.64, 39.49], [-4.12, 0.14, 39.5], [-2.74, 8.56, 38.87], [-4.5, 3.97, 38.61], [-5.7, 0.69, 38.5], [-6.27, 2.84, 38.3]], "relaxed_positions_A": [[-6.42, -3.71, 7.77], [-4.28, -2.47, 9.46], [-6.42, -1.23, 11.44], [-4.28, 0.0, 13.4], [-4.28, -2.47, 15.1], [-6.42, -1.24, 18.13], [-6.42, -3.71, 19.83], [-4.28, -2.47, 21.81], [-6.42, -1.24, 23.78], [-4.28, 0.0, 25.48], [-4.28, -2.47, 28.51], [-6.42, -1.24, 30.21], [-6.39, -3.7, 32.18], [-4.33, -2.46, 34.33], [-6.45, -1.2, 36.01], [-8.56, 0.0, 7.77], [-6.42, 1.24, 9.46], [-8.56, 2.47, 11.44], [-6.42, 3.71, 13.4], [-6.42, 1.24, 15.1], [-8.56, 2.47, 18.13], [-8.56, 0.0, 19.83], [-6.42, 1.24, 21.81], [-8.56, 2.47, 23.78], [-6.42, 3.71, 25.48], [-6.42, 1.24, 28.51], [-8.56, 2.47, 30.21], [-8.57, -0.0, 32.2], [-6.39, 1.23, 34.21], [-8.56, 2.5, 35.95], [-4.28, 0.0, 7.77], [-2.14, 1.24, 9.46], [-4.28, 2.47, 11.44], [-2.14, 3.71, 13.4], [-2.14, 1.24, 15.1], [-4.28, 2.47, 18.13], [-4.28, 0.0, 19.83], [-2.14, 1.24, 21.81], [-4.28, 2.47, 23.78], [-2.14, 3.71, 25.48], [-2.14, 1.24, 28.51], [-4.28, 2.47, 30.21], [-4.28, 0.01, 32.24], [-2.12, 1.15, 34.12], [-4.21, 2.49, 35.78], [-6.42, 3.71, 7.77], [-4.28, 4.95, 9.46], [-6.42, 6.18, 11.44], [-4.28, 7.42, 13.4], [-4.28, 4.94, 15.1], [-6.42, 6.18, 18.13], [-6.42, 3.71, 19.83], [-4.28, 4.94, 21.81], [-6.42, 6.18, 23.78], [-4.28, 7.42, 25.48], [-4.28, 4.94, 28.51], [-6.42, 6.18, 30.21], [-6.46, 3.68, 32.17], [-4.38, 4.9, 34.05], [-6.39, 6.19, 35.96], [-10.7, 3.71, 7.77], [-8.56, 4.95, 9.46], [-8.56, -4.94, 11.44], [-6.42, -3.71, 13.4], [-8.56, 4.94, 15.1], [-8.56, -4.94, 18.13], [-10.71, 3.71, 19.83], [-8.56, 4.94, 21.81], [-8.56, -4.94, 23.78], [-6.42, -3.71, 25.48], [-8.56, 4.94, 28.51], [-8.56, -4.94, 30.21], [-8.53, -7.38, 32.18], [-8.58, 4.95, 34.36], [-8.53, -4.93, 35.97], [-2.14, 3.71, 7.77], [-8.56, -2.47, 9.46], [-2.14, 6.18, 11.44], [-8.56, 0.0, 13.4], [-8.56, -2.47, 15.1], [-2.14, 6.18, 18.13], [-2.14, 3.71, 19.83], [-8.56, -2.47, 21.81], [-2.14, 6.18, 23.78], [-8.56, 0.0, 25.48], [-8.56, -2.47, 28.51], [-2.14, 6.18, 30.21], [-2.14, 3.7, 32.17], [-8.42, -2.52, 34.18], [-2.19, 6.14, 35.59], [-4.28, 7.42, 7.77], [-2.14, 8.66, 9.46], [-2.14, -1.23, 11.44], [0.0, 0.0, 13.4], [-2.14, 8.65, 15.1], [-2.14, -1.24, 18.13], [-4.28, 7.42, 19.83], [-2.14, 8.65, 21.81], [-2.14, -1.24, 23.78], [0.0, 0.0, 25.48], [-2.14, 8.65, 28.51], [-2.14, -1.24, 30.21], [-4.29, 7.46, 32.22], [-2.2, 8.62, 34.06], [-2.14, -1.24, 35.93], [-8.97, 1.71, 56.22], [-6.74, 6.19, 56.21], [-3.24, 6.94, 56.09], [-2.78, 4.23, 55.77], [-1.75, 5.84, 55.13], [-4.9, -3.34, 55.12], [-9.66, 0.51, 54.57], [-7.69, 4.74, 54.45], [-8.54, -2.25, 54.38], [-0.84, 2.15, 54.08], [-6.23, -4.23, 54.0], [-9.72, 3.6, 53.97], [-2.9, 3.08, 53.89], [-2.9, 5.82, 53.49], [-9.18, 1.76, 52.86], [-8.15, -3.86, 53.13], [-6.87, 5.16, 52.39], [-4.9, -3.29, 52.08], [-8.54, -0.06, 52.07], [-1.31, 3.98, 51.89], [-7.0, -2.51, 51.82], [-7.73, -5.35, 51.6], [-1.81, 6.16, 51.57], [-8.75, 2.95, 51.26], [-8.13, 4.88, 50.72], [-7.06, -0.68, 50.73], [-5.39, -4.28, 50.16], [-7.97, -3.83, 49.84], [-2.12, 7.7, 49.85], [-2.9, 4.84, 49.62], [-8.52, -1.64, 49.55], [-1.3, 2.44, 49.32], [-4.98, 5.7, 49.33], [-9.36, 4.63, 49.02], [-4.95, -3.11, 48.45], [-1.74, 6.16, 48.45], [-6.96, -3.44, 47.88], [-7.06, -0.79, 47.57], [-6.46, 6.17, 47.58], [-3.53, 6.55, 47.35], [-9.14, 0.07, 47.28], [-1.36, 4.62, 47.05], [-8.36, 5.03, 47.06], [-8.79, -5.64, 46.74], [-8.2, -3.69, 46.17], [-9.27, 1.88, 46.17], [-7.6, -1.73, 45.61], [-1.61, 6.14, 45.29], [-6.47, -4.58, 45.3], [-9.39, 3.69, 45.07], [-6.45, 4.62, 44.99], [-3.52, 4.99, 44.77], [-0.77, 0.84, 44.77], [-0.87, 3.48, 44.47], [-7.16, -0.56, 43.9], [-8.23, 5.01, 43.9], [-9.16, -0.89, 43.35], [-9.27, 1.8, 43.05], [-6.56, -2.39, 43.0], [-7.9, -5.79, 42.8], [-7.1, 6.34, 42.73], [-7.84, 3.46, 42.56], [-8.4, -3.63, 42.52], [-2.37, 4.35, 42.24], [-1.86, 6.28, 41.78], [-5.13, -3.01, 41.49], [-9.76, 0.76, 41.1], [-8.2, 4.9, 40.76], [-8.74, -1.89, 40.47], [-0.94, 2.63, 40.64], [-6.73, -4.04, 40.56], [-10.0, 3.79, 40.23], [-2.99, 3.59, 40.19], [-3.2, 5.95, 40.11], [-9.57, 1.95, 39.47], [-8.44, -3.65, 39.46], [-7.07, 4.88, 38.87], [-8.62, 0.37, 38.49], [-1.46, 4.25, 38.41], [-1.71, 6.46, 38.62], [-4.69, 5.41, 56.22], [-2.45, 9.9, 56.21], [-7.52, 3.23, 56.09], [-7.07, 0.52, 55.77], [-6.04, 2.13, 55.13], [-0.62, 0.37, 55.12], [-5.37, 4.22, 54.57], [-3.41, 8.45, 54.45], [-4.26, 1.46, 54.38], [-5.12, -1.56, 54.08], [-1.95, -0.52, 54.0], [-5.44, 7.31, 53.97], [-7.18, -0.63, 53.89], [-7.18, 2.11, 53.49], [-4.89, 5.47, 52.86], [-3.87, -0.15, 53.13], [-2.59, 8.87, 52.39], [-0.62, 0.42, 52.08], [-4.26, 3.65, 52.07], [-5.59, 0.27, 51.89], [-2.71, 1.2, 51.82], [-3.45, -1.65, 51.6], [-6.09, 2.45, 51.57], [-4.46, 6.66, 51.26], [-3.85, 8.59, 50.72], [-2.78, 3.03, 50.73], [-1.11, -0.58, 50.16], [-3.68, -0.12, 49.84], [-6.4, 4.0, 49.85], [-7.18, 1.13, 49.62], [-4.24, 2.07, 49.55], [-5.59, -1.27, 49.32], [-9.27, 1.99, 49.33], [-5.08, 8.34, 49.02], [-0.67, 0.6, 48.45], [-6.02, 2.45, 48.45], [-2.68, 0.27, 47.88], [-2.78, 2.91, 47.57], [-2.18, 9.88, 47.58], [-7.81, 2.84, 47.35], [-4.86, 3.77, 47.28], [-5.64, 0.91, 47.05], [-4.08, 8.73, 47.06], [-4.51, -1.94, 46.74], [-3.92, 0.02, 46.17], [-4.99, 5.58, 46.17], [-3.32, 1.98, 45.61], [-5.9, 2.43, 45.29], [-2.19, -0.87, 45.3], [-5.11, 7.4, 45.07], [-2.17, 8.33, 44.99], [-7.8, 1.28, 44.77], [-5.05, -2.87, 44.77], [-5.15, -0.23, 44.47], [-2.88, 3.15, 43.9], [-3.95, 8.71, 43.9], [-4.88, 2.84, 43.36], [-5.03, 5.52, 43.08], [-2.25, 1.3, 43.02], [-3.63, -2.09, 42.81], [-2.8, 10.02, 42.72], [-3.56, 7.16, 42.56], [-4.1, 0.1, 42.54], [-6.72, 0.67, 42.24], [-6.12, 2.58, 41.75], [-0.84, 0.67, 41.49], [-5.51, 4.51, 41.16], [-3.92, 8.58, 40.73], [-4.36, 1.74, 40.69], [-5.21, -1.05, 40.63], [-2.4, -0.37, 40.53], [-5.73, 7.49, 40.23], [-7.24, -0.07, 40.18], [-7.43, 2.3, 40.08], [-5.3, 5.63, 39.5], [-4.13, 0.13, 39.51], [-2.73, 8.54, 38.87], [-4.48, 3.96, 38.58], [-5.67, 0.65, 38.41], [-6.24, 2.81, 38.36]], "largest_force_eV_per_A": 0.028}, "notes_on_the_results": {"warnings": ["Over the whole zone, and with spin–orbit coupling, HSE06 leaves Sb₂Te₃ next to no gap, so it has no band edges to line up.", "YScO₃'s bare levels, and so the dipole, are those of its partly filled plane, and may be far from a real surface's. So may the line-up, where the crystals hardly bond."], "why_null": "Values of hse06_gap_eV, bare_ionisation_energy_eV, bare_electron_affinity_eV, valence_offset_eV, conduction_offset_eV, alignment and other_endings that aren't known to be sound are left out."}, "run_times": ["structure search with the learned potential PET-MAD and D3 (265 atoms): 674 s on 16 vCPUs (AMD EPYC).", "r²SCAN+rVV10 potentials and edges of a bulk crystal in our DFT code, 2 runs (5 to 20 atoms): 5 to 13 s each on 16 vCPUs (AMD EPYC).", "HSE06 band edges of a bulk crystal in our DFT code (5 atoms): 10 s on 16 vCPUs (AMD EPYC).", "HSE06 band edges of a bulk crystal in our DFT code (20 atoms): 14 s on 60 vCPUs (AMD EPYC).", "r²SCAN+rVV10 relaxation of a slab in our DFT code, 5 runs (105 to 265 atoms): 122 to 4,087 s each on 16 vCPUs (AMD EPYC, Intel Xeon).", "r²SCAN+rVV10 single point of a slab in our DFT code, 5 runs (105 to 265 atoms): 94 to 1,135 s each on 16 vCPUs (AMD EPYC, Intel Xeon).", "HSE06 band edges of Sb₂Te₃, at listed points and over the zone, in our DFT code (5 atoms): 10 s on 16 vCPUs (AMD EPYC).", "HSE06 band edges of Sb₂Te₃ over the zone, without and with spin–orbit coupling, each started from r²SCAN, in our DFT code (5 atoms): 398 s on 16 vCPUs (Intel Xeon).", "HSE06 band edges of YScO₃, at listed points and over the zone, in our DFT code (20 atoms): 14 s on 16 vCPUs (AMD EPYC)."]}